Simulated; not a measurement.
{"formula": "Mg5Ga5Sn", "space_group": "P-6m2", "property": "Bader charges", "method": {"name": "r²SCAN, with Bader's analysis of the density", "program": "our DFT code", "known_error": "In our tests on over 100 crystals, our DFT code's and VASP's mean charges of an element differed by 0.01 e in the median, and by about 0.3 e at most, in perchlorates, where our DFT code's match a calculation with all the electrons."}, "notes": ["Sites are numbered by element in the order of the structure's list, and are given only where an element's atoms differ by 0.05 e or more.", "A Bader charge is not an oxidation state: in a salt it's usually smaller, and in an alloy it also counts how the atoms share the space.", "Our own script averages the atoms' charges, and gives any maximum of the density on a bond between two like atoms of a non-metal or metalloid to those atoms.", "Electrons between the atoms, as in an electride, count as an atom's unless the density has a maximum there.", "The values leave out spin–orbit coupling."], "structure": {"cell": {"a": 5.163, "c": 9.644}, "sites": [["Mg", "1a", 0, 0, 0], ["Mg", "2h", "1/3", "2/3", 0.3256], ["Mg", "2i", "2/3", "1/3", 0.1715], ["Ga", "2g", 0, 0, 0.2743], ["Ga", "3k", 0.829, 0.171, 0.5], ["Sn", "1c", "1/3", "2/3", 0]], "relaxed_in": "r²SCAN", "starting_structure": "a guess, made by putting other elements into another crystal's structure, and relaxing or resizing it with learned potentials"}, "values": {"mean_charges_e": {"Mg": 1.45, "Ga": -0.96, "Sn": -2.41}, "charges_of_unlike_sites_e": {"Mg1": 1.5, "Mg2": 1.5, "Mg3": 1.36, "Ga1": -1.53, "Ga2": -0.59}, "mean_basin_volumes_Å3": {"Mg": 8.5, "Ga": 25.9, "Sn": 50.7}}, "ground_state": {"method": "r²SCAN", "program": "our DFT code", "energy_above_hull_meV_per_atom": 136, "magnetic_order": "none"}, "run_times": {"this_property": ["Our DFT code, r²SCAN single point with Bader charges (11 atoms, 600 k-points): 48 s on 4 vCPUs (Intel Xeon)."]}}